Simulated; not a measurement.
{"material": "Pmc2₁ ScAlN₂(010) [wurtzite (10-10)] on Cmce KO(110)", "family": "junctions of semiconductors and insulators", "design": {"substrate": "KO", "film": "ScAlN2", "fit": 1}, "method": "One abrupt interface between two stoichiometric slabs in vacuum, at 0 K, with the film strained to the substrate. Indices are on the axes of each space group's standard setting. Each crystal was relaxed beforehand in r²SCAN+rVV10 in VASP. The learned potential PET-MAD ranked its faces and endings, and with D3 chose the arrangement, and but for magnetic metals and some other magnets set the film's thinning and inner displacements and each slab's far face, which DFT holds as they are. r²SCAN+rVV10 in our DFT code (PAW, 480 eV, dipole correction) relaxed up to 6 Å on each side of the interface, and the same atoms of each slab alone, for up to three pairs of endings. The values are those of the pair with the highest work of separation less the cost of its two cuts, which is the potential's less what the bare slabs gain in DFT. Band edges are those of the unstrained bulk crystals in HSE06, plus any spin–orbit shift from r²SCAN in VASP, lined up by the atoms' potentials in each slab's middle, and followed to the interface along any field there.", "check_against_measurements": {"summary": "The valence offsets were compared with published measurements on 103 pairs, whatever face was measured, and the conduction offsets on 40, many of them derived from measured gaps. They were 0.91 and 0.93 eV off (root mean square). Half of the valence offsets were within 0.38 eV, but 19 missed by over 1 eV, and the worst by 3.9 eV. Sorted afterwards, those with a face that is said to be made neutral by a partly filled plane, or with a warning of a field, did no better than predicting no change, and those with a gap of over 6 eV were about 1.2 eV off. The work and the dipole are unchecked. About a fifth of the library was added after this comparison: most of its magnets, ordered alloys and semimetals, every crystal of over 24 atoms, and those with Pr, Nd or a noble gas.", "properties": {"valence offset": {"bar": "missed, with a mean error in a change of 0.92 eV, against a bar of 0.35 and 1.76 for predicting no change", "least_change_taken_as_resolved": "0.95 eV"}, "conduction offset": {"bar": "missed, with a mean error in a change of 0.70 eV, against a bar of 0.35 and 1.42 for predicting no change", "least_change_taken_as_resolved": "0.95 eV"}}}, "warnings": ["Under this face, ScAlN₂'s ordered cell has planes with unlike shares of Sc and Al, where a random alloy's are alike. So its bare levels and the values belong to this ordering and ending, and needn't be the alloy's.", "ScAlN₂ is a small ordered cell, which stands for a crystal whose mixed atoms are usually disordered. Its gap and band edges may differ from a random one's by a few tenths of an eV.", "Nothing tests how far the two crystals would react in time, or whether this interface could be grown. Other faces, endings or oxygen contents can give very different values."], "caution": "Some of these results are doubtful; see the notes after them.", "substrate": {"formula": "KO", "space_group": "Cmce", "lattice_lengths_A": [6.664, 6.911, 6.423], "face": "(110)", "cells_in_the_ending": 1, "outer_planes_before_relaxing": "KO, KO at 0.9 Å, KO at 2.4 Å", "on_the_relaxed_bare_face": "each element's outermost atom lies at a depth of 0.0 Å for K and 0.2 Å for O", "hse06_gap_eV": 4.24, "r2scan_rvv10_gap_without_spin_orbit_coupling_eV": 2.93, "spin_orbit_coupling_included": false, "bare_ionisation_energy_eV": 3.61, "bare_electron_affinity_eV": -0.63}, "film": {"formula": "ScAlN2", "space_group": "Pmc2_1", "lattice_lengths_A": [3.322, 5.916, 4.934], "face": "(010)", "cells_in_the_ending": 1, "outer_planes_before_relaxing": "ScN, AlN at 1.0 Å, AlN at 2.8 Å", "on_the_relaxed_bare_face": "each element's outermost atom lies at a depth of 0.0 Å for Sc, 0.0 Å for N and 1.0 Å for Al", "note": "The lattice lengths are the unstrained crystal's, and the bare levels the strained film's.", "hse06_gap_eV": 4.21, "r2scan_rvv10_gap_without_spin_orbit_coupling_eV": 3.37, "spin_orbit_coupling_included": false, "bare_ionisation_energy_eV": 4.64, "bare_electron_affinity_eV": 0.43}, "fit": "2 cells of ScAlN₂(010) on 1 of KO(110), with [001] along [1-10], in 30.8 Å² and 96 atoms; the film is strained by −2.7% and −3.3% in the plane and +3.0% along its normal", "values": {"valence_offset_eV": 1.57, "conduction_offset_eV": 1.54, "work_of_separation_J_per_m2": 1.78, "shortest_distance_across_A": 2.25, "interface_dipole_eV": 2.6, "alignment": "staggered (type II), with the lower conduction edge in KO and the higher valence edge in ScAlN₂"}, "standard_errors": {}, "definitions": {"valence_offset_eV": "The film's valence edge less the substrate's.", "conduction_offset_eV": "The film's conduction edge less the substrate's.", "work_of_separation_J_per_m2": "The energy to part the interface into two relaxed slabs, with the film still strained.", "shortest_distance_across_A": "The shortest distance between an atom of the substrate and one of the film.", "interface_dipole_eV": "How far joining raises the film's levels against the substrate's, from where a common vacuum level puts them."}, "search": ["the learned potential PET-MAD, with D3's dispersion, relaxed 32 placings, and has a work of separation of 1.97 J/m² for this one", "KO ends, before relaxing and in one cell of its face, in KO, KO at 0.9 Å, KO at 2.4 Å", "ScAlN₂ ends, before relaxing and in one cell of its face, in ScN, AlN at 1.0 Å, AlN at 2.8 Å", "ScAlN₂'s indices are on its ordered cell's axes, and its (010) is the (10-10) face of its parent wurtzite"], "other_endings": [], "bonding": "shortest distance across 2.25 Å (Sc–O, the film's atom first); contacts within 1.17 times their covalent radii and 0.7 Å of both atoms' shortest: Sc–O 9.7 per nm² at 2.25–2.32 Å, N–K 13.0 per nm² at 2.73–2.83 Å, Al–K 6.5 per nm² at 3.23–3.25 Å", "structure": {"cell_A": [[4.8, 0.0, 0.0], [0.0, 6.424, 0.0], [0.0, 0.0, 56.0]], "symbols": "K O O K K O O K K O O K K O O K K O O K K O O K K O O K K O O K Sc N Al N N Al N Sc Sc N Al N N Al N Sc Sc N Al N N Al N Sc Sc N Al N N Al N Sc Sc N Al N N Al N Sc Sc N Al N N Al N Sc Sc N Al N N Al N Sc Sc N Al N N Al N Sc", "substrate_atoms": 32, "positions_from_the_learned_potential_A": [[3.7, 5.01, 7.3], [1.31, 5.95, 7.46], [2.22, 0.43, 8.25], [4.71, 1.61, 8.15], [1.43, 4.82, 9.77], [3.85, 3.65, 9.65], [4.71, 2.76, 10.52], [2.34, 1.62, 10.59], [3.91, 4.82, 12.1], [1.52, 5.98, 12.11], [2.4, 0.44, 12.97], [0.01, 1.61, 12.98], [1.6, 4.82, 14.5], [4.01, 3.66, 14.51], [0.09, 2.77, 15.36], [2.5, 1.61, 15.37], [4.09, 4.82, 16.9], [1.7, 5.98, 16.91], [2.58, 0.44, 17.76], [0.19, 1.61, 17.77], [1.77, 4.82, 19.3], [4.18, 3.66, 19.31], [0.24, 2.77, 20.18], [2.67, 1.6, 20.07], [4.3, 4.78, 21.73], [1.89, 5.92, 21.8], [2.81, 0.51, 22.44], [0.35, 1.53, 22.43], [2.26, 5.4, 24.44], [0.08, 3.59, 24.43], [0.09, 2.21, 25.01], [2.5, 2.33, 24.48], [2.33, 5.47, 48.7], [0.25, 5.47, 48.67], [4.69, 0.66, 47.75], [2.76, 0.66, 47.59], [0.35, 0.66, 45.92], [2.23, 0.66, 45.79], [2.58, 5.48, 44.81], [4.74, 5.48, 44.76], [2.34, 5.47, 42.68], [0.18, 5.48, 42.63], [4.64, 0.65, 41.64], [2.75, 0.66, 41.51], [0.36, 0.65, 39.85], [2.24, 0.65, 39.72], [2.58, 5.47, 38.73], [4.74, 5.47, 38.68], [2.34, 5.47, 36.59], [0.18, 5.48, 36.54], [4.64, 0.65, 35.55], [2.75, 0.66, 35.42], [0.36, 0.65, 33.76], [2.24, 0.65, 33.63], [2.58, 5.47, 32.64], [4.74, 5.47, 32.59], [2.38, 0.67, 30.76], [0.13, 0.67, 30.73], [4.61, 2.29, 29.68], [2.72, 2.28, 29.55], [0.34, 2.3, 27.94], [2.25, 2.29, 27.75], [2.58, 0.68, 26.73], [4.73, 0.77, 26.74], [2.33, 2.26, 48.7], [0.25, 2.26, 48.67], [4.69, 3.87, 47.75], [2.76, 3.87, 47.59], [0.35, 3.87, 45.92], [2.23, 3.87, 45.79], [2.58, 2.26, 44.81], [4.74, 2.26, 44.76], [2.34, 2.26, 42.68], [0.18, 2.27, 42.63], [4.64, 3.87, 41.64], [2.75, 3.87, 41.51], [0.36, 3.87, 39.85], [2.24, 3.86, 39.72], [2.58, 2.26, 38.73], [4.74, 2.26, 38.68], [2.34, 2.26, 36.59], [0.18, 2.27, 36.54], [4.64, 3.87, 35.55], [2.75, 3.87, 35.42], [0.36, 3.87, 33.76], [2.24, 3.86, 33.63], [2.58, 2.26, 32.64], [4.74, 2.26, 32.59], [2.38, 3.9, 30.76], [0.13, 3.9, 30.73], [4.61, 5.5, 29.59], [2.72, 5.5, 29.51], [0.32, 5.5, 27.8], [2.24, 5.49, 27.71], [2.6, 3.88, 26.77], [4.7, 3.82, 26.66]], "relaxed_positions_A": [[3.7, 5.01, 7.3], [1.31, 5.95, 7.46], [2.22, 0.43, 8.25], [4.71, 1.61, 8.15], [1.43, 4.82, 9.77], [3.85, 3.65, 9.65], [4.71, 2.76, 10.52], [2.34, 1.62, 10.59], [3.91, 4.82, 12.1], [1.52, 5.98, 12.11], [2.4, 0.44, 12.97], [0.01, 1.61, 12.98], [1.6, 4.82, 14.5], [4.01, 3.66, 14.51], [0.09, 2.77, 15.36], [2.5, 1.61, 15.37], [4.09, 4.82, 16.9], [1.7, 5.98, 16.91], [2.58, 0.44, 17.76], [0.19, 1.61, 17.77], [1.77, 4.82, 19.3], [4.18, 3.66, 19.31], [0.25, 2.76, 20.15], [2.66, 1.6, 20.1], [4.31, 4.74, 21.8], [1.89, 5.93, 21.75], [2.83, 0.48, 22.4], [0.35, 1.51, 22.49], [2.26, 5.4, 24.48], [0.07, 3.57, 24.36], [0.1, 2.24, 25.03], [2.51, 2.33, 24.5], [2.33, 5.48, 48.69], [0.25, 5.48, 48.67], [4.69, 0.66, 47.75], [2.76, 0.66, 47.58], [0.35, 0.66, 45.92], [2.23, 0.67, 45.78], [2.58, 5.48, 44.81], [4.74, 5.48, 44.76], [2.34, 5.48, 42.68], [0.18, 5.48, 42.62], [4.63, 0.66, 41.63], [2.75, 0.66, 41.51], [0.35, 0.66, 39.85], [2.23, 0.66, 39.72], [2.58, 5.48, 38.73], [4.74, 5.48, 38.68], [2.34, 5.48, 36.59], [0.18, 5.48, 36.53], [4.63, 0.66, 35.54], [2.75, 0.66, 35.41], [0.35, 0.66, 33.76], [2.23, 0.66, 33.63], [2.58, 5.48, 32.64], [4.74, 5.48, 32.58], [2.36, 0.68, 30.76], [0.14, 0.67, 30.72], [4.6, 2.29, 29.68], [2.73, 2.29, 29.54], [0.34, 2.3, 27.93], [2.25, 2.3, 27.74], [2.59, 0.68, 26.71], [4.74, 0.77, 26.73], [2.33, 2.27, 48.69], [0.25, 2.27, 48.67], [4.69, 3.87, 47.75], [2.76, 3.87, 47.58], [0.35, 3.88, 45.92], [2.23, 3.88, 45.78], [2.58, 2.27, 44.81], [4.74, 2.27, 44.76], [2.34, 2.27, 42.68], [0.18, 2.27, 42.62], [4.63, 3.87, 41.63], [2.75, 3.88, 41.51], [0.35, 3.87, 39.85], [2.23, 3.87, 39.72], [2.58, 2.27, 38.73], [4.74, 2.27, 38.68], [2.34, 2.27, 36.59], [0.18, 2.27, 36.53], [4.63, 3.87, 35.54], [2.75, 3.88, 35.41], [0.35, 3.87, 33.76], [2.23, 3.87, 33.63], [2.58, 2.27, 32.64], [4.74, 2.27, 32.58], [2.36, 3.91, 30.75], [0.14, 3.91, 30.72], [4.61, 5.5, 29.6], [2.72, 5.5, 29.5], [0.33, 5.51, 27.79], [2.24, 5.49, 27.71], [2.6, 3.89, 26.75], [4.71, 3.83, 26.66]], "largest_force_eV_per_A": 0.048}, "notes_on_the_results": {"warnings": ["The slab of ScAlN₂ carries a field, by which its levels are put 0.27 eV lower at the interface than in its middle. The values are less sure for that.", "The joined cell has rearranged, moving an atom of Sc in ScAlN₂ by 1.7 Å, and another search could end elsewhere.", "Alone, the slab of ScAlN₂ has rearranged, moving an atom of N by 1.6 Å, much as in the joined cell. Its bare levels are that slab's, and the work is measured against it."]}, "run_times": ["structure search with the learned potential PET-MAD and D3 (96 atoms): 181 s on 16 vCPUs (AMD EPYC).", "r²SCAN+rVV10 potentials and edges of a bulk crystal in our DFT code, 2 runs (8 atoms): 4 s each on 16 vCPUs (AMD EPYC).", "HSE06 band edges of a bulk crystal in our DFT code, 2 runs (8 atoms): 5 to 7 s each on 16 vCPUs (AMD EPYC).", "r²SCAN+rVV10 relaxation of a slab in our DFT code, 3 runs (32 to 96 atoms): 45 to 402 s each on 16 vCPUs (Intel Xeon).", "r²SCAN+rVV10 single point of a slab in our DFT code, 3 runs (32 to 96 atoms): 36 to 89 s each on 16 vCPUs (Intel Xeon)."]}